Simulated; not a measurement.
{"film": "amorphous In–Ga–Zn oxide (In:Ga:Zn = 3:1:1)", "defect": "an added O₂ molecule", "series": "O₂ molecules in amorphous In–Ga–Zn oxide (In:Ga:Zn = 3:1:1), from site to site", "method": "Plane-wave PAW DFT in our DFT code, at the one k-point (¼, ¼, ¼) and at the film's own fixed lattice. r²SCAN found the structures, with the middle of a smooth cutoff at 330 eV in the searches and then at 540 eV. HSE06, DD-PBE0 and HISS are single points at those structures, at 510 eV. DD-PBE0 has 1/ε∞ = 0.26 of exact exchange, by the film's calculated ε∞, and HISS is a double range-separated hybrid. An even number of electrons was relaxed without spin, and then tested for a lower magnetic state in r²SCAN, but not in the hybrids. \"HSE06, relaxed\" is no single point, but has each structure converged again in HSE06. At each charge DFT relaxed starting structures about the site. Where a first round of those gave a form of the wanted sort, with an even number of electrons, a learned potential proposed more. The lowest form of that sort was taken, which needn't be the lowest in the cell. Where hops were searched, it then settled, step by step, into any lower minimum that it reaches with its charge kept, either over less than 0.2 eV or, if that minimum is no hop away, by a way no higher than its lowest hop. The film wasn't annealed about it. The two added O stay bonded: as a molecule at 0, a superoxide at −1 and a peroxide at −2. Unlike other even forms, the molecule was relaxed with spin, as a triplet, and has to keep at least 1.4 of its spin of 2 on its own atoms. Two separate added O may lie lower, and so may the charge −4, as two oxide ions. The first starts lay within about 3.5 Å of the chosen O, and were followed wherever they relaxed to. No dispersion correction was added, which would lower a molecule's energy in the film. Its turning and rattling are treated as harmonic vibrations, which is crude in a wide void. A hop moves the defect by over 1.5 Å, or changes which anions are bonded to each other. It keeps its charge all the way, and in r²SCAN has a barrier back of at least 0.15 eV. Ways on which the charge leaves for a band weren't aimed at, and don't count. A hop may only cross the void that it's in, and leaving that can take several times as much, so the lowest doesn't show how mobile it is. It starts beside its cell's widest void, so the barriers to leaving that are probably higher than those between narrower places. Only the triplet's moves to other voids were aimed at, and at most sites only to those in which the molecule has at least 1.6 of its spin. That shuts out narrow voids, and any where it shares its spin with the film's O. A way counts if it keeps 1.4 at every minimum, though it may have less at a saddle. Splitting, or bonding to the film's O as a singlet, may be easier. A hop's barrier is r²SCAN's highest saddle over the start, with no zero-point energy or correction for images. Where it has several, those within 0.1 eV of that one were tested too, and some lower ones, as where its prefactor is large. Its rate adds the waiting time over any of them that lengthens the wait by a quarter or more in some method. An untested one may still be the slowest. A rate is along that one way, and counts no time in any minimum but the start. A hop's end may fall further. A single hop may be undone, so these aren't the activation energies of diffusion. Climbing-image nudged elastic bands (NEBs) ran towards the likeliest neighbouring minima. A saddle was sought at each hump, and any that converged was relaxed down both sides, until saddles, or NEBs with no hump, joined the two ends, or a few rounds had run. The lowest hops found are given, with each sort of end in turn. Rates are from harmonic transition-state theory with quantum modes and no thermal expansion, times Skodje and Truhlar's tunnelling factor for a parabolic barrier. A prefactor is one saddle's rate divided by exp(−barrier/kT), so it includes the zero-point energy, which the barrier leaves out. Every method's rate has r²SCAN's prefactor, in which any other mode within 15 cm⁻¹ of zero counts as 15. The modes are the whole cell's, at the lower cutoff. Structures and charges are r²SCAN's. A way that was still unjoined after a few rounds of NEBs was dropped, unless those put it under every joined hop, in which case more were run. In, Ga and Zn count as bonded to O, F or N within 2.65, 2.35 and 2.5 Å, and to Cl within 0.35 more. Two anions are bonded within 2.1 Å, or 2.3 with Cl. A metal's count of O leaves out an added O₂. Its bond to O is broken or made if it passes that length by 0.15 Å on both sides.", "film's_making": "The film is modelled by 8 cubic, periodic and stoichiometric cells of 168 atoms, with no surface and no hydrogen of their own. A learned potential cooled each from a melt, at 10 K/ps from 1,900 to 700 K, at no pressure. r²SCAN relaxed the cells to zero pressure, though a cube keeps a shear stress of about 1 GPa, and aged them: it put a vacancy (neutral, and +2) or a proton at each O, or a hydride beside each metal atom, relaxed, undid that and relaxed again, and kept any form that was over 0.04 eV lower with no O–O or metal–metal bond. A wider search can still find lower ones. A sputtered or ALD film isn't made so, and its structure may differ.", "known_errors": "At 14 sites of seven such defects in two compositions, r²SCAN's search was repeated with about twice the starts and paths. Two, of F and Cl in an O's place, found lower starts and hadn't ended. Of the others' 14 lowest barriers, eight stayed within 0.05 eV, and six fell, by 3 to 23%, so a lower hop is often missed. Converged again in cells four times as large, in r²SCAN at the lower cutoff, 13 barriers moved by 0.06 eV (root mean square; 4% of their mean), and one of them by about 20%. Another, which moves 26 atoms, didn't converge there. At the same structures, 94 r²SCAN barriers, none of them O₂'s, differed in VASP by 0.05 eV (root mean square; 4% of their mean), and the oxide ion's by 9%. Against the RPA at the same structures, 131 barriers of F, Cl, N₂ and the oxide ion differed by 8% in r²SCAN, 4% in HSE06, 5% in DD-PBE0 and 14% in HISS (root mean squares, over their mean of 1.3 eV). These defects' prefactors weren't tested, and nor was the harmonic approximation.", "lab_check": "We know of no measured barrier or rate that is surely this defect's, so these values are unchecked.", "cell": {"atoms": "In42 Ga14 Zn14 O98", "side_Å": 13.01, "film's_density_g/cm³": 6.27}, "site": "cell 1, site 111, an O that was chosen beside its cell's widest void", "charges": [{"charge": "0", "start": {"it_is": "a triplet O₂ molecule", "bonds": ["O–O at 1.210 Å"], "its_anions": [{"atom": "O", "its_metals_(and_how_many_O_each_has)": "none", "Bader_charge_e": -0.04, "spin": 0.94}, {"atom": "O", "its_metals_(and_how_many_O_each_has)": "none", "Bader_charge_e": -0.09, "spin": 0.89}]}, "other_charges'_lowest_forms,_with_electrons_at_the_conduction_edge": {"−1": {"away_Å": 0.3, "over_this_start,_with_that_move_but_no_barrier_eV": {"r²SCAN": -0.08, "HSE06": -0.28, "DD-PBE0": -0.62, "HISS": -0.72, "HSE06, relaxed": -0.32}}, "−2": {"away_Å": 1.9, "over_this_start,_with_that_move_but_no_barrier_eV": {"r²SCAN": -0.02, "HSE06": -0.22, "DD-PBE0": -0.9, "HISS": -0.96, "HSE06, relaxed": -0.29}}}, "search": "12 relaxations at neighbouring places, 2 NEBs and 2 saddles, some of which may be the same", "hops": [{"hop": "O₂ moves to another place", "its_move_Å": 3.84, "saddles_on_the_way": 2, "film's_change": {"furthest_move": "O by 4.31 Å", "move_over_0.5_Å": "2 O and 1 Zn", "bonds_broken": "1 Zn–O", "bonds_made": "1 Zn–O"}, "saddle": {"its_unstable_mode_moves_most": "O", "bonds": ["O–O at 1.252 Å"], "its_anions": [{"atom": "O", "its_metals_(and_how_many_O_each_has)": "Zn at 2.47 Å (4 O)", "Bader_charge_e": -0.14, "spin": 0.81}, {"atom": "O", "its_metals_(and_how_many_O_each_has)": "In at 2.19 Å (5 O), In at 2.28 Å (4 O)", "Bader_charge_e": -0.35, "spin": 0.5}], "moving_O's_metals": "In at 2.19 Å (5 O), In at 2.28 Å (4 O)", "atoms_within_3.5_Å_of_the_moving_O_xyz": "O 0.00 0.00 0.00; O 0.04 1.25 -0.05; In 1.28 -1.46 -1.02; In -1.88 -0.87 0.95; O -0.32 -2.24 0.27; O -1.65 1.29 1.29; O 0.70 0.26 -2.57; O 2.65 0.15 -0.29; Ga 0.18 2.08 -2.30; Zn 2.67 1.48 1.16; O 1.14 2.77 1.51; O -0.92 3.13 -1.20; Zn -0.54 2.41 2.46; In -2.87 1.94 -0.38", "imaginary_wavenumber_cm⁻¹": 212}, "end": {"it_is": "a triplet O₂ molecule", "bonds": ["O–O at 1.275 Å"], "its_anions": [{"atom": "O", "its_metals_(and_how_many_O_each_has)": "In at 2.54 Å (5 O)", "Bader_charge_e": -0.18, "spin": 0.77}, {"atom": "O", "its_metals_(and_how_many_O_each_has)": "In at 2.43 Å (5 O)", "Bader_charge_e": -0.29, "spin": 0.63}]}, "end_over_the_start_eV": {"r²SCAN": 1.63, "HSE06": 1.94, "DD-PBE0": 1.96, "HISS": 2.15}, "barrier_eV": {"r²SCAN": 2.56, "HSE06": 2.81, "DD-PBE0": 2.82, "HSE06, relaxed": 2.78}, "barrier's_range_across_methods": {"eV": 0.25, "percent_of_their_mean": 9}, "zero-point_change_eV": 0.03, "rates": {"100 °C": {"prefactor_THz": 0.4, "log10_of_the_rate_per_second": {"r²SCAN": -23.0, "HSE06": -26.3, "DD-PBE0": -26.4, "HSE06, relaxed": -26.0}, "range_in_decades": 3.4}, "250 °C": {"prefactor_THz": 0.41, "log10_of_the_rate_per_second": {"r²SCAN": -13.1, "HSE06": -15.4, "DD-PBE0": -15.5, "HSE06, relaxed": -15.2}, "range_in_decades": 2.4}, "400 °C": {"prefactor_THz": 0.42, "log10_of_the_rate_per_second": {"r²SCAN": -7.6, "HSE06": -9.4, "DD-PBE0": -9.5, "HSE06, relaxed": -9.2}, "range_in_decades": 1.9}}, "notes": ["At the saddle, in HISS, its charge or spin has spread or gone to other atoms, so there is no value.", "At the end, relaxing in HSE06 led to another structure, with a move of 2.2 Å, so that has no value."]}], "notes": ["In r²SCAN, HSE06, DD-PBE0, HISS and relaxed HSE06, another charge's lowest form lies under the top of every hop that was found, so it may sooner change its charge in a film that has free electrons. Doing so in place may take more."]}], "note_on_the_runs": "A run of rough relaxations has up to four, with the time of all and the steps of the longest.", "run_times": ["rough r²SCAN relaxations of a search, in our DFT code, 3 runs (170 atoms): 1,038 to 2,408 s each on 8 vCPUs (AMD EPYC, Intel Xeon).", "rough r²SCAN bands, with their saddles and descents, in our DFT code, 2 runs (170 atoms): 1,375 to 6,146 s each on 8 vCPUs (AMD EPYC 9755, Intel Xeon).", "r²SCAN saddle search and single point, in our DFT code (170 atoms): 412 s on 16 vCPUs (AMD EPYC).", "single points in HSE06, DD-PBE0, HISS, with the search for lower states, in our DFT code, 2 runs (170 atoms): 219 to 245 s each on one H100.", "HSE06 saddle search and single point, in our DFT code (170 atoms): 111 s on one H100.", "r²SCAN relaxation and single point, in our DFT code (170 atoms): 331 s on 16 vCPUs (AMD EPYC).", "HSE06 relaxation and single point, in our DFT code (170 atoms): 98 s on one H100.", "the whole cell's rough r²SCAN force constants, by finite differences, in our DFT code, 2 runs (170 atoms): 356 to 357 s each on one H100."]}